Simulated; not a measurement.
{"material": "I4/mmm Tb₂O₂Te(103) on R-3m Bi₂Te₂Se(0001)", "family": "junctions of semiconductors and insulators", "design": {"substrate": "Bi2Te2Se", "film": "Tb2O2Te", "fit": 1}, "method": "One abrupt interface between two stoichiometric slabs in vacuum, at 0 K, with the film strained to the substrate. Indices are on the axes of each space group's standard setting. Each crystal was relaxed beforehand in r²SCAN+rVV10 in VASP. The learned potential PET-MAD ranked its faces and endings, and with D3 chose the arrangement, and but for magnetic metals and some other magnets set the film's thinning and inner displacements and each slab's far face, which DFT holds as they are. r²SCAN+rVV10 in our DFT code (PAW, 480 eV, dipole correction) relaxed up to 6 Å on each side of the interface, and the same atoms of each slab alone, for up to three pairs of endings. The values are those of the pair with the highest work of separation less the cost of its two cuts, which is the potential's less what the bare slabs gain in DFT. Band edges are those of the unstrained bulk crystals in HSE06, plus any spin–orbit shift, lined up by the atoms' potentials in each slab's middle, and followed to the interface along any field there. The spin–orbit shifts of Bi₂Te₂Se are HSE06's own, on that build. They're how far the whole zone's edges move, against the mean potential, when the coupling is turned on. The spin–orbit shifts of Tb₂O₂Te are from r²SCAN in VASP.", "check_against_measurements": {"summary": "The valence offsets were compared with published measurements on 103 pairs, whatever face was measured, and the conduction offsets on 40, many of them derived from measured gaps. They were 0.91 and 0.93 eV off (root mean square). Half of the valence offsets were within 0.38 eV, but 19 missed by over 1 eV, and the worst by 3.9 eV. Sorted afterwards, those with a face that is said to be made neutral by a partly filled plane, or with a warning of a field, did no better than predicting no change, and those with a gap of over 6 eV were about 1.2 eV off. The work and the dipole are unchecked. About a fifth of the library was added after this comparison: most of its magnets, ordered alloys and semimetals, every crystal of over 24 atoms, and those with Pr, Nd or a noble gas.", "properties": {"valence offset": {"bar": "missed, with a mean error in a change of 0.92 eV, against a bar of 0.35 and 1.76 for predicting no change", "least_change_taken_as_resolved": "0.95 eV"}, "conduction offset": {"bar": "missed, with a mean error in a change of 0.70 eV, against a bar of 0.35 and 1.42 for predicting no change", "least_change_taken_as_resolved": "0.95 eV"}}}, "known_limit": "Where our DFT code holds a lanthanide's 4f shell in the core, it uses pslibrary's PAW files with an added f projector. That projector was set by agreement with VASP, so a repeat in VASP isn't wholly independent. Our DFT code often warns that a k-mesh, which is shifted off Γ, lacks the crystal's symmetry. For 107 bulk crystals with that warning, the HSE06 gaps were within 0.1 eV of VASP's. Its effect on the slabs is untested.", "warnings": ["The 4f electrons of Tb are held in the core, as for a trivalent atom, by pslibrary's PAW files with an added f projector that was set by agreement with VASP.", "Nothing tests how far the two crystals would react in time, or whether this interface could be grown. Other faces, endings or oxygen contents can give very different values."], "caution": "Some of these results are doubtful; see the notes after them.", "substrate": {"formula": "Bi2Te2Se", "space_group": "R-3m", "lattice_lengths_A": [4.306, 4.306, 30.945], "face": "(0001)", "cells_in_the_ending": 1, "outer_planes_before_relaxing": "Te, Bi at 1.8 Å", "on_the_relaxed_bare_face": "each element's outermost atom lies at a depth of 0.0 Å for Te, 1.8 Å for Bi and 3.6 Å for Se", "hse06_gap_eV": 0.24, "r2scan_rvv10_gap_without_spin_orbit_coupling_eV": 0.54, "spin_orbit_coupling_included": true, "bare_ionisation_energy_eV": 5.41, "bare_electron_affinity_eV": 5.17}, "film": {"formula": "Tb2O2Te", "space_group": "I4/mmm", "lattice_lengths_A": [3.917, 3.917, 12.436], "face": "(103)", "cells_in_the_ending": 1, "outer_planes_before_relaxing": "O, Tb₂Te at 0.7 Å, O at 1.4 Å, O at 2.8 Å", "on_the_relaxed_bare_face": "each element's outermost atom lies at a depth of 0.0 Å for O, 0.7 Å for Te and 0.8 Å for Tb", "note": "The lattice lengths are the unstrained crystal's, and the bare levels the strained film's.", "hse06_gap_eV": 1.76, "r2scan_rvv10_gap_without_spin_orbit_coupling_eV": 1.54, "spin_orbit_coupling_included": true, "bare_ionisation_energy_eV": 4.5, "bare_electron_affinity_eV": 2.73}, "fit": "3 cells of Tb₂O₂Te(103) on 6 of Bi₂Te₂Se(0001), with [31-1] along [1-210], in 96.4 Å² and 210 atoms; the film is strained by −0.2% and −3.9% in the plane and +1.3% along its normal", "values": {"valence_offset_eV": null, "conduction_offset_eV": null, "work_of_separation_J_per_m2": 0.41, "shortest_distance_across_A": 3.07, "interface_dipole_eV": null, "alignment": null}, "standard_errors": {"valence_offset_eV": null, "conduction_offset_eV": null, "interface_dipole_eV": null}, "definitions": {"valence_offset_eV": "The film's valence edge less the substrate's.", "conduction_offset_eV": "The film's conduction edge less the substrate's.", "work_of_separation_J_per_m2": "The energy to part the interface into two relaxed slabs, with the film still strained.", "shortest_distance_across_A": "The shortest distance between an atom of the substrate and one of the film.", "interface_dipole_eV": "How far joining raises the film's levels against the substrate's, from where a common vacuum level puts them.", "standard_errors": "Rough allowances for tied endings, a field in a slab, charge in r²SCAN's bands or a semimetal's gap on the k-mesh. They aren't statistical, and leave out the method's own error."}, "search": ["the learned potential PET-MAD, with D3's dispersion, relaxed 32 placings, and has a work of separation of 0.50 J/m² for this one", "Bi₂Te₂Se ends, before relaxing and in one cell of its face, in Te, Bi at 1.8 Å", "Tb₂O₂Te ends, before relaxing and in one cell of its face, in O, Tb₂Te at 0.7 Å, O at 1.4 Å, O at 2.8 Å", "the potential has no spin, and was given Y in place of Tb"], "other_endings": [], "bonding": "shortest distance across 3.07 Å (O–Te, the film's atom first); contacts within 1.17 times their covalent radii and 0.7 Å of both atoms' shortest: Tb–Te 5.2 per nm² at 3.36–3.78 Å", "structure": {"cell_A": [[-8.613, 0.0, 0.0], [2.153, -11.188, 0.0], [0.0, 0.0, 67.2]], "symbols": "Te Bi Se Bi Te Te Bi Se Bi Te Te Bi Se Bi Te Te Bi Se Bi Te Te Bi Se Bi Te Te Bi Se Bi Te Te Bi Se Bi Te Te Bi Se Bi Te Te Bi Se Bi Te Te Bi Se Bi Te Te Bi Se Bi Te Te Bi Se Bi Te Te Bi Se Bi Te Te Bi Se Bi Te Te Bi Se Bi Te Te Bi Se Bi Te Te Bi Se Bi Te Te Bi Se Bi Te O Tb Te Tb O O Tb Te Tb O O Tb Te Tb O O Tb Te Tb O O Tb Te Tb O O Tb Te Tb O O Tb Te Tb O O Tb Te Tb O O Tb Te Tb O O Tb Te Tb O O Tb Te Tb O O Tb Te Tb O O Tb Te Tb O O Tb Te Tb O O Tb Te Tb O O Tb Te Tb O O Tb Te Tb O O Tb Te Tb O O Tb Te Tb O O Tb Te Tb O O Tb Te Tb O O Tb Te Tb O O Tb Te Tb O O Tb Te Tb O", "substrate_atoms": 90, "positions_from_the_learned_potential_A": [[-4.3, -7.45, 7.66], [-2.15, -6.21, 9.42], [-4.3, -4.97, 11.27], [0.0, -7.46, 13.11], [-2.15, -6.22, 14.87], [-4.31, -4.97, 17.97], [0.0, -7.46, 19.73], [-2.15, -6.22, 21.58], [-4.31, -4.97, 23.42], [-2.15, -3.73, 25.18], [-2.15, -6.22, 28.28], [-4.31, -4.97, 30.04], [-4.38, -7.46, 31.91], [-2.18, -6.25, 33.71], [-4.37, -4.99, 35.51], [-6.45, -3.72, 7.66], [-4.3, -2.48, 9.42], [-6.45, -1.24, 11.27], [-2.15, -3.73, 13.11], [-4.31, -2.49, 14.87], [-6.46, -1.24, 17.97], [-2.15, -3.73, 19.73], [-4.31, -2.49, 21.58], [-6.46, -1.24, 23.42], [-4.31, -0.0, 25.18], [-4.31, -2.49, 28.28], [-6.46, -1.24, 30.04], [-6.45, -3.7, 31.93], [-4.33, -2.57, 33.72], [-6.42, -1.25, 35.45], [0.01, -7.45, 7.66], [-6.45, -6.21, 9.42], [0.0, -4.97, 11.27], [-4.31, -7.46, 13.11], [-6.46, -6.22, 14.87], [0.0, -4.97, 17.97], [-4.31, -7.46, 19.73], [-6.46, -6.22, 21.58], [0.0, -4.97, 23.42], [-6.46, -3.73, 25.18], [-6.46, -6.22, 28.28], [0.0, -4.97, 30.04], [-0.05, -7.46, 31.9], [-6.44, -6.24, 33.73], [-0.11, -5.03, 35.5], [-2.14, -3.72, 7.66], [0.01, -2.48, 9.42], [-2.15, -1.24, 11.27], [-6.46, -3.73, 13.11], [-0.0, -2.49, 14.87], [-2.15, -1.24, 17.97], [-6.46, -3.73, 19.73], [-0.0, -2.49, 21.58], [-2.15, -1.24, 23.42], [-0.0, -0.0, 25.18], [0.0, -2.49, 28.28], [-2.15, -1.24, 30.04], [-2.14, -3.7, 31.87], [-0.01, -2.48, 33.76], [-2.15, -1.23, 35.51], [-2.14, -11.18, 7.66], [0.01, -9.94, 9.42], [-2.15, -8.7, 11.27], [2.15, -11.19, 13.11], [-0.0, -9.94, 14.87], [-2.15, -8.7, 17.97], [2.15, -11.19, 19.73], [0.0, -9.94, 21.58], [-2.15, -8.7, 23.42], [-0.0, -7.46, 25.18], [0.0, -9.94, 28.28], [-2.15, -8.7, 30.04], [-4.28, -0.01, 31.87], [-0.04, -9.96, 33.67], [-2.09, -8.65, 35.49], [-6.45, -11.18, 7.66], [-4.3, -9.94, 9.42], [-6.45, -8.7, 11.27], [-2.15, -11.19, 13.11], [-4.31, -9.94, 14.87], [-6.46, -8.7, 17.97], [-2.15, -11.19, 19.73], [-4.31, -9.94, 21.58], [-6.46, -8.7, 23.42], [-4.31, -7.46, 25.18], [-4.31, -9.94, 28.28], [-6.46, -8.7, 30.04], [-8.56, -0.02, 31.93], [-4.3, -9.98, 33.69], [-6.43, -8.75, 35.39], [-1.36, -5.86, 59.54], [0.7, -5.46, 58.72], [-5.63, -3.01, 58.83], [-2.52, -4.16, 58.79], [-0.49, -3.75, 58.03], [-7.46, -5.35, 56.6], [-5.34, -4.91, 56.0], [-2.31, -6.15, 55.96], [0.02, -3.65, 55.82], [-6.51, -3.21, 55.19], [-4.82, -4.8, 53.82], [-2.74, -4.38, 53.13], [0.31, -5.59, 53.08], [-5.97, -3.07, 53.03], [-3.18, -6.38, 52.34], [-2.22, -4.21, 50.93], [-0.15, -3.79, 50.24], [-5.71, -5.01, 50.2], [-2.66, -6.22, 50.15], [-0.59, -5.8, 49.46], [0.37, -3.62, 48.05], [-6.17, -3.2, 47.36], [-3.12, -4.42, 47.31], [-0.06, -5.63, 47.26], [-6.6, -5.21, 46.57], [-5.64, -3.04, 45.16], [-2.85, -6.35, 44.47], [-0.52, -3.83, 44.43], [-6.08, -5.04, 44.38], [-4.01, -4.62, 43.69], [-2.31, -6.21, 42.31], [-0.23, -5.77, 41.63], [-6.53, -3.27, 41.57], [-3.47, -4.5, 41.51], [-1.37, -4.07, 40.86], [0.27, -5.65, 39.45], [-6.27, -5.23, 38.74], [-3.93, -2.74, 38.77], [-0.87, -3.96, 38.7], [-7.39, -3.53, 38.03], [-0.65, -9.59, 59.54], [1.42, -9.18, 58.72], [-4.91, -6.74, 58.83], [-1.8, -7.89, 58.79], [0.23, -7.48, 58.03], [-6.74, -9.08, 56.6], [-4.62, -8.64, 56.0], [-1.59, -9.88, 55.96], [0.74, -7.37, 55.82], [-5.79, -6.94, 55.19], [-4.1, -8.53, 53.82], [-2.03, -8.11, 53.13], [1.02, -9.32, 53.08], [-5.25, -6.8, 53.03], [-2.46, -10.11, 52.34], [-1.5, -7.94, 50.93], [0.57, -7.52, 50.24], [-4.99, -8.74, 50.2], [-1.94, -9.95, 50.15], [0.13, -9.53, 49.46], [1.09, -7.35, 48.05], [-5.45, -6.93, 47.36], [-2.4, -8.15, 47.31], [0.66, -9.36, 47.26], [-5.89, -8.94, 46.57], [-4.92, -6.77, 45.16], [-2.13, -10.08, 44.47], [0.2, -7.56, 44.43], [-5.36, -8.77, 44.38], [-3.29, -8.35, 43.69], [-1.59, -9.94, 42.31], [0.48, -9.5, 41.62], [-5.81, -7.0, 41.56], [-2.76, -8.24, 41.51], [-0.66, -7.79, 40.85], [0.96, -9.39, 39.4], [-5.59, -8.98, 38.71], [-3.21, -6.46, 38.77], [-0.18, -7.66, 38.69], [-6.71, -7.23, 38.05], [-2.08, -2.13, 59.54], [-0.02, -1.73, 58.72], [-4.19, -10.47, 58.83], [-3.24, -0.43, 58.79], [-1.21, -0.02, 58.03], [-8.17, -1.63, 56.6], [-6.06, -1.18, 56.0], [-3.03, -2.42, 55.96], [1.46, -11.1, 55.82], [-5.07, -10.67, 55.19], [-5.53, -1.07, 53.82], [-3.46, -0.65, 53.13], [-0.41, -1.86, 53.08], [-4.54, -10.53, 53.03], [-3.9, -2.65, 52.34], [-2.94, -0.48, 50.93], [-0.87, -0.06, 50.24], [-6.43, -1.28, 50.2], [-3.38, -2.49, 50.15], [-1.3, -2.07, 49.46], [1.81, -11.08, 48.05], [-4.73, -10.66, 47.36], [-3.83, -0.69, 47.31], [-0.78, -1.9, 47.26], [-7.32, -1.48, 46.57], [-4.21, -10.5, 45.16], [-3.57, -2.62, 44.47], [-1.24, -0.11, 44.43], [-6.8, -1.32, 44.38], [-4.73, -0.89, 43.69], [-3.02, -2.48, 42.32], [-0.95, -2.05, 41.63], [-5.1, -10.72, 41.56], [-4.19, -0.78, 41.51], [-2.09, -0.34, 40.86], [-0.45, -1.94, 39.43], [-6.99, -1.51, 38.71], [-2.52, -10.22, 38.78], [-1.61, -0.24, 38.69], [-6.0, -11.0, 38.02]], "relaxed_positions_A": [[-4.3, -7.45, 7.66], [-2.15, -6.21, 9.42], [-4.3, -4.97, 11.27], [0.0, -7.46, 13.11], [-2.15, -6.22, 14.87], [-4.31, -4.97, 17.97], [0.0, -7.46, 19.73], [-2.15, -6.22, 21.58], [-4.31, -4.97, 23.42], [-2.15, -3.73, 25.18], [-2.15, -6.22, 28.28], [-4.31, -4.97, 30.04], [-4.37, -7.46, 31.89], [-2.16, -6.26, 33.73], [-4.34, -4.98, 35.54], [-6.45, -3.72, 7.66], [-4.3, -2.48, 9.42], [-6.45, -1.24, 11.27], [-2.15, -3.73, 13.11], [-4.31, -2.49, 14.87], [-6.46, -1.24, 17.97], [-2.15, -3.73, 19.73], [-4.31, -2.49, 21.58], [-6.46, -1.24, 23.42], [-4.31, 0.0, 25.18], [-4.31, -2.49, 28.28], [-6.46, -1.24, 30.04], [-6.45, -3.71, 31.92], [-4.33, -2.56, 33.73], [-6.43, -1.25, 35.46], [0.01, -7.45, 7.66], [-6.45, -6.21, 9.42], [0.0, -4.97, 11.27], [-4.31, -7.46, 13.11], [-6.46, -6.22, 14.87], [0.0, -4.97, 17.97], [-4.31, -7.46, 19.73], [-6.46, -6.22, 21.58], [0.0, -4.97, 23.42], [-6.46, -3.73, 25.18], [-6.46, -6.22, 28.28], [0.0, -4.97, 30.04], [-0.03, -7.45, 31.89], [-6.42, -6.23, 33.73], [-0.08, -5.03, 35.49], [-2.14, -3.72, 7.66], [0.01, -2.48, 9.42], [-2.15, -1.24, 11.27], [-6.46, -3.73, 13.11], [0.0, -2.49, 14.87], [-2.15, -1.24, 17.97], [-6.46, -3.73, 19.73], [0.0, -2.49, 21.58], [-2.15, -1.24, 23.42], [0.0, 0.0, 25.18], [0.0, -2.49, 28.28], [-2.15, -1.24, 30.04], [-2.13, -3.69, 31.87], [-0.01, -2.48, 33.76], [-2.17, -1.22, 35.51], [-2.14, -11.18, 7.66], [0.01, -9.94, 9.42], [-2.15, -8.7, 11.27], [2.15, -11.19, 13.11], [0.0, -9.94, 14.87], [-2.15, -8.7, 17.97], [2.15, -11.19, 19.73], [0.0, -9.94, 21.58], [-2.15, -8.7, 23.42], [0.0, -7.46, 25.18], [0.0, -9.94, 28.28], [-2.15, -8.7, 30.04], [-4.28, -0.01, 31.86], [-0.03, -9.95, 33.69], [-2.1, -8.66, 35.52], [-6.45, -11.18, 7.66], [-4.3, -9.94, 9.42], [-6.45, -8.7, 11.27], [-2.15, -11.19, 13.11], [-4.31, -9.94, 14.87], [-6.46, -8.7, 17.97], [-2.15, -11.19, 19.73], [-4.31, -9.94, 21.58], [-6.46, -8.7, 23.42], [-4.31, -7.46, 25.18], [-4.31, -9.94, 28.28], [-6.46, -8.7, 30.04], [-8.57, -0.02, 31.92], [-4.29, -9.98, 33.69], [-6.42, -8.75, 35.4], [-1.37, -5.86, 59.62], [0.7, -5.46, 58.81], [-5.63, -3.01, 58.92], [-2.52, -4.16, 58.88], [-0.49, -3.75, 58.12], [-7.46, -5.35, 56.68], [-5.34, -4.91, 56.09], [-2.31, -6.15, 56.05], [0.02, -3.65, 55.91], [-6.51, -3.21, 55.28], [-4.82, -4.8, 53.91], [-2.75, -4.38, 53.22], [0.3, -5.59, 53.17], [-5.97, -3.07, 53.12], [-3.18, -6.38, 52.43], [-2.22, -4.21, 51.02], [-0.15, -3.79, 50.33], [-5.71, -5.01, 50.28], [-2.66, -6.22, 50.24], [-0.59, -5.8, 49.55], [0.37, -3.62, 48.14], [-6.17, -3.2, 47.45], [-3.12, -4.42, 47.4], [-0.06, -5.63, 47.35], [-6.6, -5.21, 46.66], [-5.64, -3.04, 45.25], [-2.85, -6.35, 44.56], [-0.52, -3.83, 44.52], [-6.08, -5.04, 44.47], [-4.01, -4.62, 43.78], [-2.31, -6.21, 42.38], [-0.23, -5.77, 41.71], [-6.53, -3.26, 41.62], [-3.49, -4.51, 41.56], [-1.38, -4.07, 40.92], [0.28, -5.65, 39.51], [-6.27, -5.23, 38.78], [-3.92, -2.72, 38.75], [-0.9, -3.96, 38.76], [-7.42, -3.53, 38.03], [-0.65, -9.59, 59.62], [1.41, -9.18, 58.81], [-4.91, -6.74, 58.92], [-1.8, -7.89, 58.88], [0.23, -7.48, 58.12], [-6.74, -9.08, 56.68], [-4.62, -8.64, 56.09], [-1.59, -9.88, 56.05], [0.74, -7.37, 55.91], [-5.79, -6.94, 55.28], [-4.1, -8.53, 53.91], [-2.03, -8.11, 53.22], [1.02, -9.32, 53.17], [-5.26, -6.8, 53.12], [-2.47, -10.11, 52.43], [-1.5, -7.94, 51.02], [0.57, -7.52, 50.33], [-5.0, -8.74, 50.28], [-1.94, -9.95, 50.24], [0.13, -9.53, 49.55], [1.09, -7.35, 48.14], [-5.45, -6.93, 47.45], [-2.4, -8.15, 47.4], [0.65, -9.36, 47.35], [-5.89, -8.94, 46.66], [-4.93, -6.77, 45.25], [-2.14, -10.08, 44.56], [0.2, -7.56, 44.52], [-5.36, -8.77, 44.47], [-3.29, -8.35, 43.78], [-1.59, -9.94, 42.38], [0.49, -9.51, 41.7], [-5.8, -7.0, 41.61], [-2.77, -8.24, 41.56], [-0.66, -7.79, 40.91], [0.97, -9.39, 39.47], [-5.59, -8.99, 38.75], [-3.18, -6.45, 38.73], [-0.2, -7.67, 38.76], [-6.73, -7.23, 38.05], [-2.08, -2.13, 59.62], [-0.02, -1.73, 58.81], [-4.19, -10.47, 58.92], [-3.24, -0.43, 58.88], [-1.21, -0.02, 58.12], [-8.18, -1.63, 56.68], [-6.06, -1.18, 56.09], [-3.03, -2.42, 56.05], [1.45, -11.1, 55.91], [-5.08, -10.67, 55.28], [-5.54, -1.07, 53.91], [-3.46, -0.65, 53.22], [-0.41, -1.86, 53.17], [-4.54, -10.53, 53.12], [-3.9, -2.65, 52.43], [-2.94, -0.48, 51.02], [-0.87, -0.06, 50.33], [-6.43, -1.28, 50.28], [-3.38, -2.49, 50.24], [-1.31, -2.07, 49.55], [1.81, -11.08, 48.14], [-4.73, -10.66, 47.45], [-3.84, -0.69, 47.4], [-0.78, -1.9, 47.35], [-7.32, -1.48, 46.66], [-4.21, -10.5, 45.25], [-3.57, -2.62, 44.56], [-1.24, -0.11, 44.52], [-6.8, -1.32, 44.47], [-4.73, -0.89, 43.78], [-3.03, -2.48, 42.38], [-0.94, -2.05, 41.7], [-5.1, -10.72, 41.61], [-4.2, -0.78, 41.57], [-2.1, -0.34, 40.92], [-0.45, -1.94, 39.49], [-6.99, -1.51, 38.76], [-2.51, -10.2, 38.78], [-1.63, -0.25, 38.75], [-6.02, -11.0, 38.02]], "largest_force_eV_per_A": 0.015}, "notes_on_the_results": {"warnings": ["Spin–orbit coupling may close or invert Bi₂Te₂Se's gap, so its edges may be out by a few tenths of an eV.", "The slab of Tb₂O₂Te carries a field. The values are less sure for that.", "The comparison with measurements had no search of the whole zone, and took every spin–orbit shift from r²SCAN, so it doesn't test how the edges of Bi₂Te₂Se are found here."], "why_null": "Values of valence_offset_eV, conduction_offset_eV, interface_dipole_eV and alignment that aren't known to be sound are left out."}, "run_times": ["structure search with the learned potential PET-MAD and D3 (210 atoms): 207 s on 16 vCPUs (AMD EPYC).", "r²SCAN+rVV10 potentials and edges of a bulk crystal in our DFT code, 2 runs (5 atoms): 7 to 8 s each on 16 vCPUs (AMD EPYC).", "HSE06 band edges of a bulk crystal in our DFT code (5 atoms): 10 s on 16 vCPUs (AMD EPYC).", "HSE06 band edges of a bulk crystal in our DFT code (5 atoms): 41 s on 16 vCPUs (AMD EPYC).", "r²SCAN+rVV10 relaxation of a slab in our DFT code, 3 runs (90 to 210 atoms): 107 to 3,006 s each on 16 vCPUs (Intel Xeon).", "r²SCAN+rVV10 single point of a slab in our DFT code (210 atoms): 806 s on 60 vCPUs (Intel Xeon).", "r²SCAN+rVV10 single point of a slab in our DFT code, 2 runs (90 to 120 atoms): 169 to 318 s each on 16 vCPUs (Intel Xeon).", "HSE06 band edges of Bi₂Te₂Se, at listed points and over the zone, in our DFT code (5 atoms): 17 s on 16 vCPUs (Intel Xeon).", "HSE06 band edges of Bi₂Te₂Se over the zone, without and with spin–orbit coupling, each started from r²SCAN, in our DFT code (5 atoms): 172 s on 16 vCPUs (Intel Xeon).", "HSE06 band edges of Tb₂O₂Te, at listed points and over the zone, in our DFT code (5 atoms): 13 s on 16 vCPUs (AMD EPYC)."]}